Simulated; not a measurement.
{"series": "Wet etching by OH⁻ with N(CH₃)₄⁺, with 3 further water molecules: Si–OSiH₃, with OH or F on the centre", "what_changes": "the number of F groups on the centre", "about": "These values are gathered from the members' own records, and the series may have further members that aren't given here. A pair of members is compared in the methods that have both. The methods disagree on it if two put it in opposite orders, each by more than any stated margin, and it's otherwise too close to tell if one is within that margin. Signs are counted likewise. A percentage is null where the mean size is within the margin. Agreement between methods doesn't show that they're right.", "quantities": [{"quantity": "the free-energy barrier at 25 °C, in kJ/mol, as the largest rise from the separate reactants, their complex or an intermediate", "methods_and_checks": ["Each cluster is a free molecule, whose name gives the bond that breaks after a dash, or as atoms 1 and 2 of its SMILES, and one step's rate isn't a film's etch rate. The functionals' values are def2-TZVPD single points by PySCF 2.15.1, in SMD water unless another continuum is named, on B3LYP-D4's structures, which a learned potential proposed, and with B3LYP-D4's vibrations. Any CCSD(T) is Psi4 1.11's DLPNO, with MP2's correction to the basis limit and ωB97M-V's solvation. The separate reactants are the cluster alone, and the etchant with its waters, each at 1 mol/L but for water, which is pure. Every method's barrier is along the path whose top is the lowest found by ωB97M-V, though it may start from a minimum beside that path, and every method's highest free energy is on that same path, which needn't be the lowest by the other methods. These calculations missed their check against measurements. ωB97M-V's barriers are 13 kJ/mol (17%) off on average for molecules in water, and order 49 of 53 clearly different pairs rightly, but its differences are about as far off as the measured ones are large. Against films' etch rates it's 27 kJ/mol (30%) off for Si, Ge and their compounds, and 44 (54%) too low for metals' oxides. It orders only 24 of 35 clear pairs of films rightly, and wrongly makes nitride faster than silica in dilute HF, and Ge slower than Si in H₂O₂.", "Water's own path also runs in such a bath, so a barrier above water's doesn't mean that this etchant slows the step.", "The etchant's parts start together, and the cost of bringing them together from a dilute bath is left out."], "members": [{"member": "Si(OH)₃–OSiH₃", "note": "Associative. Its zero leaves out the coming together of C₄H₁₂N⁺ and OH⁻ from a dilute bath, whose free energy is +6 kJ/mol by ωB97M-V at 1 mol/L, from three waters round each.", "ωB97M-V": 52.5, "PBE0-D3(BJ)": 59.3, "r²SCAN-D4": 53.4, "LC-ωPBE-D3(BJ)": 57.4, "ωB97M-V in C-PCM": 50.9}, {"member": "Si(OH)₂F–OSiH₃", "note": "Associative. Its zero leaves out the coming together of C₄H₁₂N⁺ and OH⁻ from a dilute bath, whose free energy is +6 kJ/mol by ωB97M-V at 1 mol/L, from three waters round each.", "ωB97M-V": 53.5, "PBE0-D3(BJ)": 56.3, "r²SCAN-D4": 51.2, "LC-ωPBE-D3(BJ)": 54.1, "ωB97M-V in C-PCM": 41.3}, {"member": "Si(OH)F₂–OSiH₃", "note": "Associative. Its zero leaves out the coming together of C₄H₁₂N⁺ and OH⁻ from a dilute bath, whose free energy is +6 kJ/mol by ωB97M-V at 1 mol/L, from three waters round each.", "ωB97M-V": 59.1, "PBE0-D3(BJ)": 57.8, "r²SCAN-D4": 49.5, "LC-ωPBE-D3(BJ)": 60.7, "ωB97M-V in C-PCM": 59.4}, {"member": "SiF₃–OSiH₃", "note": "Associative. Its zero leaves out the coming together of C₄H₁₂N⁺ and OH⁻ from a dilute bath, whose free energy is +6 kJ/mol by ωB97M-V at 1 mol/L, from three waters round each.", "ωB97M-V": 71.8, "PBE0-D3(BJ)": 68.9, "r²SCAN-D4": 60.1, "LC-ωPBE-D3(BJ)": 68.0, "ωB97M-V in C-PCM": 71.3}], "agreement": {"margin": 4.0, "all methods": {"on_each_member's_sign": {"agree": 4, "disagree": 0}, "on_each_pair's_order": {"agree": 3, "disagree": 0, "too_close_to_tell": 3}}, "PBE0-D3(BJ) against ωB97M-V": {"on_each_member's_sign": {"agree": 4, "disagree": 0}, "on_each_pair's_order": {"agree": 3, "disagree": 0, "too_close_to_tell": 3}, "mean_difference": 1.35, "mean_absolute_difference_as_percent_of_the_mean_size": 5.8, "mean_absolute_difference_in_changes_between_members_as_percent_of_their_mean_size": 52.3}, "r²SCAN-D4 against ωB97M-V": {"on_each_member's_sign": {"agree": 4, "disagree": 0}, "on_each_pair's_order": {"agree": 3, "disagree": 0, "too_close_to_tell": 3}, "mean_difference": -5.67, "mean_absolute_difference_as_percent_of_the_mean_size": 10.3, "mean_absolute_difference_in_changes_between_members_as_percent_of_their_mean_size": 71.0}, "LC-ωPBE-D3(BJ) against ωB97M-V": {"on_each_member's_sign": {"agree": 4, "disagree": 0}, "on_each_pair's_order": {"agree": 4, "disagree": 0, "too_close_to_tell": 2}, "mean_difference": 0.825, "mean_absolute_difference_as_percent_of_the_mean_size": 4.6, "mean_absolute_difference_in_changes_between_members_as_percent_of_their_mean_size": 42.7}, "ωB97M-V in C-PCM against ωB97M-V": {"on_each_member's_sign": {"agree": 4, "disagree": 0}, "on_each_pair's_order": {"agree": 5, "disagree": 0, "too_close_to_tell": 1}, "mean_difference": -3.5, "mean_absolute_difference_as_percent_of_the_mean_size": 6.2, "mean_absolute_difference_in_changes_between_members_as_percent_of_their_mean_size": 60.8}}}, {"quantity": "the path's highest free energy above the separate reactants at 25 °C, in kJ/mol", "methods_and_checks": ["Each cluster is a free molecule, whose name gives the bond that breaks after a dash, or as atoms 1 and 2 of its SMILES, and one step's rate isn't a film's etch rate. The functionals' values are def2-TZVPD single points by PySCF 2.15.1, in SMD water unless another continuum is named, on B3LYP-D4's structures, which a learned potential proposed, and with B3LYP-D4's vibrations. Any CCSD(T) is Psi4 1.11's DLPNO, with MP2's correction to the basis limit and ωB97M-V's solvation. The separate reactants are the cluster alone, and the etchant with its waters, each at 1 mol/L but for water, which is pure. Every method's barrier is along the path whose top is the lowest found by ωB97M-V, though it may start from a minimum beside that path, and every method's highest free energy is on that same path, which needn't be the lowest by the other methods. These calculations missed their check against measurements. ωB97M-V's barriers are 13 kJ/mol (17%) off on average for molecules in water, and order 49 of 53 clearly different pairs rightly, but its differences are about as far off as the measured ones are large. Against films' etch rates it's 27 kJ/mol (30%) off for Si, Ge and their compounds, and 44 (54%) too low for metals' oxides. It orders only 24 of 35 clear pairs of films rightly, and wrongly makes nitride faster than silica in dilute HF, and Ge slower than Si in H₂O₂.", "Water's own path also runs in such a bath, so a barrier above water's doesn't mean that this etchant slows the step.", "The etchant's parts start together, and the cost of bringing them together from a dilute bath is left out."], "members": [{"member": "Si(OH)₃–OSiH₃", "ωB97M-V": 29.8, "PBE0-D3(BJ)": 34.1, "r²SCAN-D4": 26.6, "LC-ωPBE-D3(BJ)": 37.7, "ωB97M-V in C-PCM": 21.4}, {"member": "Si(OH)₂F–OSiH₃", "ωB97M-V": 22.3, "PBE0-D3(BJ)": 23.6, "r²SCAN-D4": 17.2, "LC-ωPBE-D3(BJ)": 26.4, "ωB97M-V in C-PCM": 6.6}, {"member": "Si(OH)F₂–OSiH₃", "ωB97M-V": 10.7, "PBE0-D3(BJ)": 14.5, "r²SCAN-D4": 6.0, "LC-ωPBE-D3(BJ)": 17.4, "ωB97M-V in C-PCM": -3.9}, {"member": "SiF₃–OSiH₃", "ωB97M-V": 30.2, "PBE0-D3(BJ)": 30.6, "r²SCAN-D4": 28.1, "LC-ωPBE-D3(BJ)": 31.3, "ωB97M-V in C-PCM": 37.4}], "agreement": {"margin": 4.0, "all methods": {"on_each_member's_sign": {"agree": 3, "disagree": 0, "too_close_to_tell": 1}, "on_each_pair's_order": {"agree": 5, "disagree": 1}}, "PBE0-D3(BJ) against ωB97M-V": {"on_each_member's_sign": {"agree": 4, "disagree": 0}, "on_each_pair's_order": {"agree": 5, "disagree": 0, "too_close_to_tell": 1}, "mean_difference": 2.45, "mean_absolute_difference_as_percent_of_the_mean_size": 10.5, "mean_absolute_difference_in_changes_between_members_as_percent_of_their_mean_size": 21.5}, "r²SCAN-D4 against ωB97M-V": {"on_each_member's_sign": {"agree": 4, "disagree": 0}, "on_each_pair's_order": {"agree": 5, "disagree": 0, "too_close_to_tell": 1}, "mean_difference": -3.77, "mean_absolute_difference_as_percent_of_the_mean_size": 16.2, "mean_absolute_difference_in_changes_between_members_as_percent_of_their_mean_size": 15.9}, "LC-ωPBE-D3(BJ) against ωB97M-V": {"on_each_member's_sign": {"agree": 4, "disagree": 0}, "on_each_pair's_order": {"agree": 5, "disagree": 0, "too_close_to_tell": 1}, "mean_difference": 4.95, "mean_absolute_difference_as_percent_of_the_mean_size": 21.3, "mean_absolute_difference_in_changes_between_members_as_percent_of_their_mean_size": 34.8}, "ωB97M-V in C-PCM against ωB97M-V": {"on_each_member's_sign": {"agree": 3, "disagree": 0, "too_close_to_tell": 1}, "on_each_pair's_order": {"agree": 5, "disagree": 0, "too_close_to_tell": 1}, "mean_difference": -7.88, "mean_absolute_difference_as_percent_of_the_mean_size": 49.4, "mean_absolute_difference_in_changes_between_members_as_percent_of_their_mean_size": 113.5}}}]}